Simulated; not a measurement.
{"series": "Wet etching of Si(OH)₃–SiH₃ by HF₂⁻", "what_changes": "the number of explicit waters", "about": "These values are gathered from the members' own records, and the series may have further members that aren't given here. A pair of members is compared in the methods that have both. The methods disagree on it if two put it in opposite orders, each by more than any stated margin, and it's otherwise too close to tell if one is within that margin. Signs are counted likewise. A percentage is null where the mean size is within the margin. Agreement between methods doesn't show that they're right.", "quantities": [{"quantity": "the free-energy barrier at 25 °C, in kJ/mol, as the largest rise from the separate reactants, their complex or an intermediate", "methods_and_checks": ["Each cluster is a free molecule, whose name gives the bond that breaks after a dash, or as atoms 1 and 2 of its SMILES, and one step's rate isn't a film's etch rate. The functionals' values are def2-TZVPD single points by PySCF 2.15.1, in SMD water unless another continuum is named, on B3LYP-D4's structures, which a learned potential proposed, and with B3LYP-D4's vibrations. Any CCSD(T) is Psi4 1.11's DLPNO, with MP2's correction to the basis limit and ωB97M-V's solvation. The separate reactants are the cluster alone, and the etchant with its waters, each at 1 mol/L but for water, which is pure. Every method's barrier is along the path whose top is the lowest found by ωB97M-V, though it may start from a minimum beside that path, and every method's highest free energy is on that same path, which needn't be the lowest by the other methods. These calculations missed their check against measurements. ωB97M-V's barriers are 13 kJ/mol (17%) off on average for molecules in water, and order 49 of 53 clearly different pairs rightly, but its differences are about as far off as the measured ones are large. Against films' etch rates it's 27 kJ/mol (30%) off for Si, Ge and their compounds, and 44 (54%) too low for metals' oxides. It orders only 24 of 35 clear pairs of films rightly, and wrongly makes nitride faster than silica in dilute HF, and Ge slower than Si in H₂O₂.", {"for": ["no further water molecules", "1 further water molecule"], "about": "The continuum alone hydrates a small ion too weakly, so with few waters the separate reactants lie too high, by tens of kJ/mol where there are none, and the levels above them are too low. The barrier can still be much higher, with so little water to carry a proton or hydrate the group that leaves."}], "members": [{"member": "no further water molecules", "note": "Associative. Its record lists a doubt.", "ωB97M-V": 40.8, "PBE0-D3(BJ)": 50.7, "r²SCAN-D4": 51.6, "LC-ωPBE-D3(BJ)": 63.3, "CCSD(T)": 40.8, "ωB97M-V in C-PCM": 37.6}, {"member": "1 further water molecule", "note": "Associative.", "ωB97M-V": 48.3, "PBE0-D3(BJ)": 55.2, "r²SCAN-D4": 52.9, "LC-ωPBE-D3(BJ)": 74.0, "CCSD(T)": 51.4, "ωB97M-V in C-PCM": 44.3}, {"member": "2 further water molecules", "note": "Associative.", "ωB97M-V": 58.7, "PBE0-D3(BJ)": 63.2, "r²SCAN-D4": 58.7, "LC-ωPBE-D3(BJ)": 84.3, "CCSD(T)": 63.4, "ωB97M-V in C-PCM": 51.8}, {"member": "3 further water molecules", "note": "Associative.", "ωB97M-V": 56.5, "PBE0-D3(BJ)": 57.8, "r²SCAN-D4": 54.4, "LC-ωPBE-D3(BJ)": 79.4, "CCSD(T)": 67.9, "ωB97M-V in C-PCM": 53.1}, {"member": "4 further water molecules", "note": "Associative.", "ωB97M-V": 57.8, "PBE0-D3(BJ)": 57.0, "r²SCAN-D4": 52.4, "LC-ωPBE-D3(BJ)": 81.3, "ωB97M-V in C-PCM": 48.8}, {"member": "6 further water molecules", "note": "Associative.", "ωB97M-V": 63.4, "PBE0-D3(BJ)": 61.7, "r²SCAN-D4": 58.7, "LC-ωPBE-D3(BJ)": 80.6, "ωB97M-V in C-PCM": 65.2}], "agreement": {"margin": 4.0, "all methods": {"on_each_member's_sign": {"agree": 6, "disagree": 0}, "on_each_pair's_order": {"agree": 4, "disagree": 1, "too_close_to_tell": 10}}, "PBE0-D3(BJ) against ωB97M-V": {"on_each_member's_sign": {"agree": 6, "disagree": 0}, "on_each_pair's_order": {"agree": 8, "disagree": 0, "too_close_to_tell": 7}, "mean_difference": 3.35, "mean_absolute_difference_as_percent_of_the_mean_size": 7.7, "mean_absolute_difference_in_changes_between_members_as_percent_of_their_mean_size": 57.9}, "r²SCAN-D4 against ωB97M-V": {"on_each_member's_sign": {"agree": 6, "disagree": 0}, "on_each_pair's_order": {"agree": 6, "disagree": 0, "too_close_to_tell": 9}, "mean_difference": 0.533, "mean_absolute_difference_as_percent_of_the_mean_size": 8.5, "mean_absolute_difference_in_changes_between_members_as_percent_of_their_mean_size": 76.3}, "LC-ωPBE-D3(BJ) against ωB97M-V": {"on_each_member's_sign": {"agree": 6, "disagree": 0}, "on_each_pair's_order": {"agree": 9, "disagree": 0, "too_close_to_tell": 6}, "mean_difference": 22.9, "mean_absolute_difference_as_percent_of_the_mean_size": 42.2, "mean_absolute_difference_in_changes_between_members_as_percent_of_their_mean_size": 36.0}, "ωB97M-V in C-PCM against ωB97M-V": {"on_each_member's_sign": {"agree": 6, "disagree": 0}, "on_each_pair's_order": {"agree": 12, "disagree": 0, "too_close_to_tell": 3}, "mean_difference": -4.12, "mean_absolute_difference_as_percent_of_the_mean_size": 8.7, "mean_absolute_difference_in_changes_between_members_as_percent_of_their_mean_size": 45.2}, "CCSD(T) against ωB97M-V": {"on_each_member's_sign": {"agree": 4, "disagree": 0}, "on_each_pair's_order": {"agree": 5, "disagree": 0, "too_close_to_tell": 1}, "mean_difference": 4.8, "mean_absolute_difference_as_percent_of_the_mean_size": 9.4, "mean_absolute_difference_in_changes_between_members_as_percent_of_their_mean_size": 57.8}}}, {"quantity": "the path's highest free energy above the separate reactants at 25 °C, in kJ/mol", "methods_and_checks": ["Each cluster is a free molecule, whose name gives the bond that breaks after a dash, or as atoms 1 and 2 of its SMILES, and one step's rate isn't a film's etch rate. The functionals' values are def2-TZVPD single points by PySCF 2.15.1, in SMD water unless another continuum is named, on B3LYP-D4's structures, which a learned potential proposed, and with B3LYP-D4's vibrations. Any CCSD(T) is Psi4 1.11's DLPNO, with MP2's correction to the basis limit and ωB97M-V's solvation. The separate reactants are the cluster alone, and the etchant with its waters, each at 1 mol/L but for water, which is pure. Every method's barrier is along the path whose top is the lowest found by ωB97M-V, though it may start from a minimum beside that path, and every method's highest free energy is on that same path, which needn't be the lowest by the other methods. These calculations missed their check against measurements. ωB97M-V's barriers are 13 kJ/mol (17%) off on average for molecules in water, and order 49 of 53 clearly different pairs rightly, but its differences are about as far off as the measured ones are large. Against films' etch rates it's 27 kJ/mol (30%) off for Si, Ge and their compounds, and 44 (54%) too low for metals' oxides. It orders only 24 of 35 clear pairs of films rightly, and wrongly makes nitride faster than silica in dilute HF, and Ge slower than Si in H₂O₂.", {"for": ["no further water molecules", "1 further water molecule"], "about": "The continuum alone hydrates a small ion too weakly, so with few waters the separate reactants lie too high, by tens of kJ/mol where there are none, and the levels above them are too low. The barrier can still be much higher, with so little water to carry a proton or hydrate the group that leaves."}], "members": [{"member": "no further water molecules", "ωB97M-V": 34.7, "PBE0-D3(BJ)": 43.0, "r²SCAN-D4": 37.9, "LC-ωPBE-D3(BJ)": 62.5, "CCSD(T)": 34.8, "ωB97M-V in C-PCM": 31.5}, {"member": "1 further water molecule", "ωB97M-V": 48.3, "PBE0-D3(BJ)": 55.2, "r²SCAN-D4": 50.5, "LC-ωPBE-D3(BJ)": 74.0, "CCSD(T)": 51.4, "ωB97M-V in C-PCM": 44.3}, {"member": "2 further water molecules", "ωB97M-V": 58.7, "PBE0-D3(BJ)": 63.2, "r²SCAN-D4": 58.7, "LC-ωPBE-D3(BJ)": 84.3, "CCSD(T)": 63.4, "ωB97M-V in C-PCM": 51.8}, {"member": "3 further water molecules", "ωB97M-V": 56.5, "PBE0-D3(BJ)": 57.8, "r²SCAN-D4": 54.4, "LC-ωPBE-D3(BJ)": 79.4, "CCSD(T)": 67.9, "ωB97M-V in C-PCM": 53.1}, {"member": "4 further water molecules", "ωB97M-V": 57.8, "PBE0-D3(BJ)": 57.0, "r²SCAN-D4": 52.4, "LC-ωPBE-D3(BJ)": 81.3, "ωB97M-V in C-PCM": 48.8}, {"member": "6 further water molecules", "ωB97M-V": 63.4, "PBE0-D3(BJ)": 61.7, "r²SCAN-D4": 58.7, "LC-ωPBE-D3(BJ)": 80.6, "ωB97M-V in C-PCM": 65.2}], "agreement": {"margin": 4.0, "all methods": {"on_each_member's_sign": {"agree": 6, "disagree": 0}, "on_each_pair's_order": {"agree": 7, "disagree": 1, "too_close_to_tell": 7}}, "PBE0-D3(BJ) against ωB97M-V": {"on_each_member's_sign": {"agree": 6, "disagree": 0}, "on_each_pair's_order": {"agree": 8, "disagree": 0, "too_close_to_tell": 7}, "mean_difference": 3.08, "mean_absolute_difference_as_percent_of_the_mean_size": 7.4, "mean_absolute_difference_in_changes_between_members_as_percent_of_their_mean_size": 43.4}, "r²SCAN-D4 against ωB97M-V": {"on_each_member's_sign": {"agree": 6, "disagree": 0}, "on_each_pair's_order": {"agree": 9, "disagree": 0, "too_close_to_tell": 6}, "mean_difference": -1.13, "mean_absolute_difference_as_percent_of_the_mean_size": 5.5, "mean_absolute_difference_in_changes_between_members_as_percent_of_their_mean_size": 37.4}, "LC-ωPBE-D3(BJ) against ωB97M-V": {"on_each_member's_sign": {"agree": 6, "disagree": 0}, "on_each_pair's_order": {"agree": 9, "disagree": 0, "too_close_to_tell": 6}, "mean_difference": 23.8, "mean_absolute_difference_as_percent_of_the_mean_size": 44.7, "mean_absolute_difference_in_changes_between_members_as_percent_of_their_mean_size": 36.1}, "ωB97M-V in C-PCM against ωB97M-V": {"on_each_member's_sign": {"agree": 6, "disagree": 0}, "on_each_pair's_order": {"agree": 12, "disagree": 0, "too_close_to_tell": 3}, "mean_difference": -4.12, "mean_absolute_difference_as_percent_of_the_mean_size": 8.9, "mean_absolute_difference_in_changes_between_members_as_percent_of_their_mean_size": 37.3}, "CCSD(T) against ωB97M-V": {"on_each_member's_sign": {"agree": 4, "disagree": 0}, "on_each_pair's_order": {"agree": 5, "disagree": 0, "too_close_to_tell": 1}, "mean_difference": 4.82, "mean_absolute_difference_as_percent_of_the_mean_size": 9.7, "mean_absolute_difference_in_changes_between_members_as_percent_of_their_mean_size": 44.3}}}]}